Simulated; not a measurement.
{"material": "R-3c IrF₃(10-14) on F-43m AlAs(110)", "family": "junctions of semiconductors and insulators", "design": {"substrate": "AlAs", "film": "IrF3", "fit": 1}, "method": "One abrupt interface between two stoichiometric slabs in vacuum, at 0 K, with the film strained to the substrate. Indices are on the axes of each space group's standard setting. Each crystal was relaxed beforehand in r²SCAN+rVV10 in VASP. The learned potential PET-MAD ranked its faces and endings, and with D3 chose the arrangement, and but for magnetic metals and some other magnets set the film's thinning and inner displacements and each slab's far face, which DFT holds as they are. r²SCAN+rVV10 in our DFT code (PAW, 480 eV, dipole correction) relaxed up to 6 Å on each side of the interface, and the same atoms of each slab alone, for up to three pairs of endings. The values are those of the pair with the highest work of separation less the cost of its two cuts, which is the potential's less what the bare slabs gain in DFT. Band edges are those of the unstrained bulk crystals in HSE06, plus any spin–orbit shift from r²SCAN in VASP, lined up by the atoms' potentials in each slab's middle, and followed to the interface along any field there.", "check_against_measurements": {"summary": "The valence offsets were compared with published measurements on 103 pairs, whatever face was measured, and the conduction offsets on 40, many of them derived from measured gaps. They were 0.91 and 0.93 eV off (root mean square). Half of the valence offsets were within 0.38 eV, but 19 missed by over 1 eV, and the worst by 3.9 eV. Sorted afterwards, those with a face that is said to be made neutral by a partly filled plane, or with a warning of a field, did no better than predicting no change, and those with a gap of over 6 eV were about 1.2 eV off. The work and the dipole are unchecked. About a fifth of the library was added after this comparison: most of its magnets, ordered alloys and semimetals, every crystal of over 24 atoms, and those with Pr, Nd or a noble gas.", "properties": {"valence offset": {"bar": "missed, with a mean error in a change of 0.92 eV, against a bar of 0.35 and 1.76 for predicting no change", "least_change_taken_as_resolved": "0.95 eV"}, "conduction offset": {"bar": "missed, with a mean error in a change of 0.70 eV, against a bar of 0.35 and 1.42 for predicting no change", "least_change_taken_as_resolved": "0.95 eV"}}}, "known_limit": "Our DFT code often warns that a k-mesh, which is shifted off Γ, lacks the crystal's symmetry. For 107 bulk crystals with that warning, the HSE06 gaps were within 0.1 eV of VASP's. Its effect on the slabs is untested.", "warnings": ["Nothing tests how far the two crystals would react in time, or whether this interface could be grown. Other faces, endings or oxygen contents can give very different values."], "caution": "Some of these results are doubtful; see the notes after them.", "substrate": {"formula": "AlAs", "space_group": "F-43m", "lattice_lengths_A": [5.667, 5.667, 5.667], "face": "(110)", "cells_in_the_ending": 1, "outer_planes_before_relaxing": "AlAs, AlAs at 2.0 Å", "on_the_relaxed_bare_face": "each element's outermost atom lies at a depth of 0.0 Å for As and 0.7 Å for Al", "hse06_gap_eV": 1.98, "r2scan_rvv10_gap_without_spin_orbit_coupling_eV": 1.76, "spin_orbit_coupling_included": true, "bare_ionisation_energy_eV": 5.74, "bare_electron_affinity_eV": 3.76}, "film": {"formula": "IrF3", "space_group": "R-3c", "lattice_lengths_A": [4.888, 4.888, 13.604], "face": "(10-14)", "cells_in_the_ending": 1, "outer_planes_before_relaxing": "F₂, Ir₂F₂ at 1.8 Å, F₂ at 2.7 Å", "on_the_relaxed_bare_face": "each element's outermost atom lies at a depth of 0.0 Å for F and 1.5 Å for Ir", "note": "The lattice lengths are the unstrained crystal's, and the bare levels the strained film's.", "hse06_gap_eV": 3.23, "r2scan_rvv10_gap_without_spin_orbit_coupling_eV": 1.74, "spin_orbit_coupling_included": true, "bare_ionisation_energy_eV": 8.31, "bare_electron_affinity_eV": 5.08}, "fit": "2 cells of IrF₃(10-14) on 3 of AlAs(110), with [20-2-1] along [1-1-2], in 68.1 Å² and 166 atoms; the film is strained by +0.4% and −4.1% in the plane and +0.8% along its normal", "values": {"valence_offset_eV": -0.07, "conduction_offset_eV": 1.18, "work_of_separation_J_per_m2": 2.61, "shortest_distance_across_A": 1.77, "interface_dipole_eV": 2.5, "alignment": "between types I and II, as the two valence edges are nearly level"}, "standard_errors": {"work_of_separation_J_per_m2": 0.07, "valence_offset_eV": 0.29, "conduction_offset_eV": 0.29, "interface_dipole_eV": 0.39}, "definitions": {"valence_offset_eV": "The film's valence edge less the substrate's.", "conduction_offset_eV": "The film's conduction edge less the substrate's.", "work_of_separation_J_per_m2": "The energy to part the interface into two relaxed slabs, with the film still strained.", "shortest_distance_across_A": "The shortest distance between an atom of the substrate and one of the film.", "interface_dipole_eV": "How far joining raises the film's levels against the substrate's, from where a common vacuum level puts them.", "standard_errors": "Rough allowances for tied endings, a field in a slab, charge in r²SCAN's bands or a semimetal's gap on the k-mesh. They aren't statistical, and leave out the method's own error."}, "search": ["the learned potential PET-MAD, with D3's dispersion, relaxed 64 placings of 3 pairs of endings, and has a work of separation of 2.49 J/m² for this one", "AlAs ends, before relaxing and in one cell of its face, in AlAs, AlAs at 2.0 Å", "IrF₃ ends, before relaxing and in one cell of its face, in F₂, Ir₂F₂ at 1.8 Å, F₂ at 2.7 Å"], "other_endings": ["in the same DFT with IrF₃ ending in F₂, Ir₂F₂ at 0.9 Å, F₂ at 1.7 Å, F₂ at 2.7 Å, which ranks 0.02 J/m² behind: valence offset −0.65 eV, conduction offset +0.60 eV, dipole +1.71 eV and work of separation 2.47 J/m², with a bare ionisation energy of 8.10 eV for IrF₃ and F–Al nearest across (its joined cell's furthest atom, of F, moved 1.01 Å; less sure, for states deep in a bare slab's gap)", "in the same DFT with IrF₃ ending in F, F at 0.9 Å, Ir₂F₂ at 1.8 Å, F₂ at 2.7 Å (the cut goes through a plane of F₂, and leaves it partly filled, with F), which ranks 0.61 J/m² behind: valence offset +0.22 eV, conduction offset +1.47 eV, dipole +2.94 eV and work of separation 2.01 J/m², with a bare ionisation energy of 8.46 eV for IrF₃ and F–Al nearest across (its joined cell's furthest atom, of Al, moved 1.00 Å; less sure, for next to no gap in the joined cell, states deep in a bare slab's gap and a rearranged bare slab)", "another pair of endings ties with the first, in this ranking or in the potential's alone, so its values could have come first"], "bonding": "shortest distance across 1.77 Å (F–Al, the film's atom first); contacts within 1.17 times their covalent radii and 0.7 Å of both atoms' shortest: F–Al 5.9 per nm² at 1.77–2.06 Å, Ir–As 4.4 per nm² at 2.29–2.53 Å, Ir–Al 1.5 per nm² at 2.37 Å", "structure": {"cell_A": [[4.007, 5.667, 0.0], [-8.015, 5.667, 0.0], [0.0, 0.0, 50.4]], "symbols": "Al As Al As Al As Al As Al As Al As Al As Al As Al As Al As Al As Al As Al As Al As Al As Al As Al As Al As Al As Al As Al As Al As Al As Al As Al As Al As Al As F F Ir Ir F F F F F F Ir Ir F F F F F F Ir Ir F F F F F F Ir Ir F F F F F F Ir Ir F F F F F F Ir Ir F F F F F F Ir Ir F F F F F F Ir Ir F F F F F F Ir Ir F F F F F F Ir Ir F F F F F F Ir Ir F F F F F F Ir Ir F F F F F F Ir Ir F F F F F F Ir Ir F F F F", "substrate_atoms": 54, "positions_from_the_learned_potential_A": [[-4.01, 5.24, 7.69], [-2.01, 9.75, 7.01], [-2.0, 8.52, 9.13], [-4.01, 7.09, 9.24], [-4.01, 5.65, 11.24], [-2.0, 9.89, 11.2], [-2.0, 8.5, 13.23], [-4.01, 7.08, 13.23], [-4.01, 5.67, 15.23], [-6.01, 4.25, 15.23], [-2.0, 8.5, 17.23], [-4.01, 7.08, 17.23], [-4.01, 5.72, 19.3], [-6.0, 4.25, 19.25], [-2.01, 8.59, 21.32], [-3.96, 7.0, 21.45], [-3.42, 5.58, 23.54], [-6.14, 4.79, 23.21], [-4.01, 10.91, 7.69], [2.0, 4.08, 7.01], [2.0, 2.85, 9.13], [-0.0, 1.43, 9.24], [-4.01, 11.32, 11.24], [2.0, 4.22, 11.2], [2.0, 2.83, 13.23], [0.0, 1.42, 13.23], [0.0, 0.0, 15.23], [2.0, 4.25, 15.23], [2.0, 2.83, 17.23], [0.0, 1.42, 17.23], [-4.0, 11.28, 19.15], [2.02, 4.22, 19.31], [-5.98, 8.46, 21.36], [0.02, 1.47, 20.99], [-0.19, 0.47, 23.16], [2.1, 4.4, 23.27], [-0.0, 5.24, 7.69], [-2.01, 4.08, 7.01], [-2.0, 2.85, 9.13], [-0.0, 7.09, 9.24], [0.0, 5.65, 11.24], [-2.0, 4.22, 11.2], [-2.0, 2.83, 13.23], [-0.0, 7.08, 13.23], [-0.0, 5.67, 15.23], [-2.0, 4.25, 15.23], [-2.0, 2.83, 17.23], [0.0, 7.08, 17.23], [-0.02, 5.62, 19.17], [-2.04, 4.27, 19.23], [-2.02, 2.73, 21.12], [-0.09, 7.11, 21.08], [0.02, 5.49, 22.84], [-1.82, 3.84, 23.26], [-4.93, 6.57, 43.39], [2.3, 5.77, 43.39], [-0.0, 3.83, 41.72], [2.04, 6.65, 41.73], [-3.8, 8.68, 41.8], [-0.14, 1.85, 41.76], [3.1, 5.27, 40.78], [-5.66, 7.25, 40.78], [1.06, 3.87, 39.93], [-6.32, 4.84, 39.94], [-4.04, 10.86, 38.97], [-6.04, 8.02, 38.97], [0.18, 1.5, 38.98], [-4.25, 8.88, 38.98], [-5.13, 6.47, 38.08], [2.2, 5.54, 38.08], [-3.16, 10.71, 37.17], [1.53, 3.14, 37.17], [-0.23, 3.5, 36.29], [1.78, 6.33, 36.28], [-4.02, 8.3, 36.29], [-0.45, 1.53, 36.29], [2.71, 4.78, 35.41], [-6.01, 6.7, 35.41], [0.67, 3.38, 34.49], [-2.65, 9.97, 34.49], [-4.42, 10.33, 33.61], [-6.42, 7.5, 33.61], [-0.19, 0.97, 33.61], [-4.63, 8.36, 33.61], [-5.48, 5.95, 32.74], [1.83, 5.03, 32.74], [-3.52, 10.21, 31.82], [1.18, 2.64, 31.82], [-0.59, 3.0, 30.94], [1.42, 5.83, 30.94], [-4.37, 7.8, 30.94], [-0.8, 1.03, 30.94], [2.35, 4.28, 30.06], [-6.36, 6.2, 30.06], [0.28, 2.84, 29.13], [-3.03, 9.49, 29.18], [-4.78, 9.79, 28.23], [-6.79, 6.95, 28.25], [-0.57, 0.43, 28.18], [-5.0, 7.81, 28.23], [-5.85, 5.48, 27.3], [1.62, 4.35, 27.03], [-3.85, 9.65, 26.45], [0.74, 1.96, 26.47], [-5.08, 5.19, 25.2], [-3.01, 8.07, 25.57], [-4.85, 7.23, 25.28], [2.95, 6.37, 25.08], [0.43, 2.03, 23.85], [-3.38, 8.85, 23.78], [-0.92, 3.74, 43.39], [-1.71, 8.61, 43.39], [-4.01, 6.67, 41.72], [-1.97, 9.49, 41.73], [0.21, 5.85, 41.8], [-4.15, 4.68, 41.76], [-0.9, 8.11, 40.78], [-1.65, 4.42, 40.78], [-2.94, 6.7, 39.93], [-2.31, 2.01, 39.94], [-0.03, 8.02, 38.97], [-2.04, 5.19, 38.97], [-3.83, 4.33, 38.98], [-0.24, 6.05, 38.98], [-1.12, 3.63, 38.08], [-1.8, 8.37, 38.08], [0.85, 7.88, 37.17], [-2.47, 5.97, 37.17], [-4.24, 6.33, 36.29], [-2.23, 9.16, 36.28], [-0.01, 5.47, 36.29], [-4.46, 4.36, 36.29], [-1.3, 7.62, 35.41], [-2.0, 3.86, 35.41], [-3.34, 6.21, 34.49], [1.36, 7.14, 34.49], [-0.41, 7.5, 33.61], [-2.41, 4.66, 33.61], [-4.2, 3.8, 33.61], [-0.63, 5.53, 33.61], [-1.48, 3.12, 32.74], [-2.18, 7.86, 32.74], [0.49, 7.38, 31.82], [-2.83, 5.47, 31.82], [-4.59, 5.83, 30.94], [-2.59, 8.66, 30.94], [-0.36, 4.97, 30.94], [-4.81, 3.86, 30.94], [-1.65, 7.12, 30.06], [-2.35, 3.36, 30.06], [-3.68, 5.7, 29.18], [1.02, 6.63, 29.14], [-0.76, 7.01, 28.28], [-2.76, 4.19, 28.23], [-4.55, 3.32, 28.23], [-0.97, 5.04, 28.29], [-1.88, 2.79, 27.05], [-2.54, 7.35, 27.39], [0.22, 6.89, 26.58], [-3.26, 5.03, 26.52], [-0.86, 2.73, 25.3], [1.16, 5.44, 25.4], [-0.61, 4.64, 25.72], [-1.19, 8.88, 25.54], [-2.24, 6.61, 24.41], [0.34, 6.74, 24.06]], "relaxed_positions_A": [[-4.01, 5.24, 7.69], [-2.01, 9.75, 7.01], [-2.0, 8.52, 9.13], [-4.01, 7.09, 9.24], [-4.01, 5.65, 11.24], [-2.0, 9.89, 11.2], [-2.0, 8.5, 13.23], [-4.01, 7.08, 13.23], [-4.01, 5.67, 15.23], [-6.01, 4.25, 15.23], [-2.0, 8.5, 17.23], [-4.01, 7.08, 17.23], [-4.01, 5.72, 19.3], [-6.01, 4.27, 19.24], [-2.05, 8.6, 21.3], [-3.96, 6.97, 21.47], [-3.44, 5.54, 23.6], [-6.22, 4.76, 23.26], [-4.01, 10.91, 7.69], [2.0, 4.08, 7.01], [2.0, 2.85, 9.13], [-0.0, 1.43, 9.24], [-4.01, 11.32, 11.24], [2.0, 4.22, 11.2], [2.0, 2.83, 13.23], [0.0, 1.42, 13.23], [0.0, 0.0, 15.23], [2.0, 4.25, 15.23], [2.0, 2.83, 17.23], [0.0, 1.42, 17.23], [-4.01, 11.29, 19.16], [2.02, 4.2, 19.31], [-5.96, 8.46, 21.39], [0.02, 1.49, 21.01], [-0.19, 0.52, 23.21], [2.07, 4.45, 23.25], [-0.0, 5.24, 7.69], [-2.01, 4.08, 7.01], [-2.0, 2.85, 9.13], [-0.0, 7.09, 9.24], [0.0, 5.65, 11.24], [-2.0, 4.22, 11.2], [-2.0, 2.83, 13.23], [0.0, 7.08, 13.23], [0.0, 5.67, 15.23], [-2.0, 4.25, 15.23], [-2.0, 2.83, 17.23], [0.0, 7.08, 17.23], [-0.01, 5.62, 19.17], [-2.05, 4.27, 19.23], [-2.03, 2.75, 21.14], [-0.11, 7.15, 21.05], [-0.02, 5.52, 22.82], [-1.82, 3.83, 23.31], [-4.93, 6.52, 43.38], [2.29, 5.73, 43.39], [-0.01, 3.79, 41.72], [2.03, 6.61, 41.73], [-3.8, 8.64, 41.8], [-0.14, 1.8, 41.76], [3.1, 5.23, 40.77], [-5.67, 7.21, 40.78], [1.06, 3.82, 39.92], [-6.33, 4.8, 39.93], [-4.04, 10.81, 38.97], [-6.05, 7.98, 38.97], [0.17, 1.45, 38.98], [-4.25, 8.84, 38.98], [-5.13, 6.42, 38.07], [2.2, 5.49, 38.07], [-3.17, 10.67, 37.16], [1.53, 3.09, 37.16], [-0.24, 3.45, 36.28], [1.77, 6.28, 36.28], [-4.02, 8.26, 36.28], [-0.45, 1.48, 36.28], [2.7, 4.74, 35.4], [-6.01, 6.65, 35.4], [0.66, 3.33, 34.49], [-2.65, 9.92, 34.49], [-4.42, 10.29, 33.61], [-6.42, 7.45, 33.61], [-0.19, 0.92, 33.61], [-4.64, 8.32, 33.61], [-5.49, 5.9, 32.73], [1.83, 4.98, 32.73], [-3.52, 10.17, 31.81], [1.18, 2.59, 31.82], [-0.59, 2.95, 30.93], [1.42, 5.78, 30.93], [-4.38, 7.76, 30.94], [-0.81, 0.98, 30.94], [2.35, 4.24, 30.06], [-6.36, 6.15, 30.06], [0.28, 2.8, 29.13], [-3.04, 9.46, 29.17], [-4.78, 9.76, 28.24], [-6.78, 6.92, 28.25], [-0.57, 0.41, 28.18], [-4.99, 7.78, 28.25], [-5.83, 5.43, 27.31], [1.61, 4.36, 27.08], [-3.86, 9.65, 26.47], [0.76, 1.96, 26.47], [-5.13, 5.2, 25.23], [-3.02, 8.06, 25.63], [-4.88, 7.22, 25.42], [3.0, 6.38, 25.08], [0.49, 2.05, 23.88], [-3.45, 8.85, 23.87], [-0.92, 3.69, 43.38], [-1.71, 8.56, 43.39], [-4.01, 6.62, 41.72], [-1.97, 9.44, 41.73], [0.21, 5.8, 41.8], [-4.15, 4.63, 41.76], [-0.91, 8.06, 40.77], [-1.66, 4.37, 40.78], [-2.95, 6.66, 39.92], [-2.32, 1.96, 39.93], [-0.04, 7.98, 38.97], [-2.04, 5.15, 38.97], [-3.83, 4.29, 38.98], [-0.25, 6.0, 38.98], [-1.12, 3.59, 38.07], [-1.81, 8.33, 38.07], [0.84, 7.83, 37.16], [-2.48, 5.92, 37.16], [-4.24, 6.29, 36.28], [-2.24, 9.12, 36.28], [-0.01, 5.42, 36.28], [-4.46, 4.32, 36.28], [-1.3, 7.57, 35.4], [-2.0, 3.82, 35.4], [-3.34, 6.17, 34.49], [1.35, 7.09, 34.49], [-0.41, 7.45, 33.61], [-2.41, 4.62, 33.61], [-4.2, 3.76, 33.61], [-0.63, 5.48, 33.61], [-1.48, 3.07, 32.73], [-2.18, 7.82, 32.73], [0.49, 7.33, 31.81], [-2.83, 5.42, 31.82], [-4.6, 5.79, 30.93], [-2.59, 8.62, 30.93], [-0.37, 4.92, 30.94], [-4.81, 3.82, 30.94], [-1.66, 7.07, 30.06], [-2.36, 3.32, 30.06], [-3.68, 5.65, 29.17], [1.04, 6.59, 29.13], [-0.73, 6.99, 28.29], [-2.74, 4.17, 28.22], [-4.53, 3.31, 28.23], [-0.94, 5.02, 28.3], [-1.81, 2.79, 27.07], [-2.53, 7.35, 27.45], [0.29, 6.9, 26.6], [-3.21, 5.03, 26.51], [-0.81, 2.74, 25.32], [1.2, 5.43, 25.42], [-0.56, 4.65, 25.74], [-1.2, 8.89, 25.58], [-2.27, 6.59, 24.44], [0.35, 6.71, 24.08]], "largest_force_eV_per_A": 0.045}, "notes_on_the_results": {"warnings": ["Alone, the slab of IrF₃ has states deep in its gap, as a face that isn't fully reconstructed does. Its bare levels, the dipole and the work may therefore be far from a real surface's, and so may the line-up where the crystals hardly bond.", "The joined cell has rearranged, moving an atom of F in IrF₃ by 2.4 Å, and another search could end elsewhere.", "Alone, the slab of IrF₃ has rearranged, moving an atom of F by 2.5 Å, much as in the joined cell. Its bare levels are that slab's, and the work is measured against it."]}, "run_times": ["structure search with the learned potential PET-MAD and D3 (166 atoms): 526 s on 16 vCPUs (Intel Xeon).", "r²SCAN+rVV10 potentials and edges of a bulk crystal in our DFT code, 2 runs (2 to 8 atoms): 4 to 5 s each on 16 vCPUs (AMD EPYC).", "HSE06 band edges of a bulk crystal in our DFT code, 2 runs (2 to 8 atoms): 6 to 9 s each on 16 vCPUs (AMD EPYC).", "r²SCAN+rVV10 relaxation of a slab in our DFT code, 7 runs (54 to 166 atoms): 18 to 583 s each on 16 vCPUs (AMD EPYC, Intel Xeon).", "r²SCAN+rVV10 single point of a slab in our DFT code, 7 runs (54 to 166 atoms): 25 to 246 s each on 16 vCPUs (AMD EPYC, Intel Xeon)."]}